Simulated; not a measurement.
{"series": "Thermal ALD on Al₃Sc(111) from Sc(acac)3", "what_changes": "the co-reactant", "about": "These values are gathered from the members' own records, and the series may have further members that aren't given here. A pair of members is compared in the methods that have both. The methods disagree on it if two put it in opposite orders, each by more than any stated margin, and it's otherwise too close to tell if one is within that margin. Signs are counted likewise. A percentage is null where the mean size is within the margin. Agreement between methods doesn't show that they're right.", "quantities": [{"quantity": "the width of the film's window of self-limited growth up to 400 °C, in K (25 for each temperature in it)", "methods_and_checks": ["Our own mean-field simulations of thermal ALD on one face of the film, every 25 °C from 50 to 650 °C, with rate constants from plane-wave DFT: rev-vdW-DF2's structures and vibrations, and each functional's single points. Doses are 10 Pa of the precursor for 2 s and 100 Pa of each co-reactant for 10 s. optB88-vdW is close kin to rev-vdW-DF2, and RPBE has no dispersion, which can give a molecule a false barrier to landing. The model has only the film's own surface and buries free carbon only where a quantity says so, so it can miss the decomposition that ends a real window. It assumes that by-products never return, so that an uphill cycle can run, that a dose of Si or B limits itself, and that just one layer of a compound film can react in a cycle, and mixes freely. It also assumes that H and a co-reactant's own species don't crowd the precursor's, though in DFT's layers they do. Many windows rest on that, so a note gives rev-vdW-DF2's value with shared crowding where it differs. Each cycle has its own list of steps, whose choice can change a carbon-bearing precursor's growth hundreds of times, and decide whether there is any. A full layer can jam, since a step's products need their whole size in it, which can give a false lack of growth. Growth can be very sensitive to those sizes: making one residue 7% smaller cut one cycle's a hundredfold, and giving fragments that differ only in H their own sizes, in place of one, moved some onsets by over 200 K, in several functionals alike. Growth counts as the film's where it's near its composition, the precursor doesn't go on depositing with its residues, and no one foreign solid stays favoured, with over one atom a nm² of its foreign elements on the face, through all the doses (in unlimited growth, the precursor's) of the last cycle, or of most of the last ones where they swing. One usually is after some dose, so a real film may be impure. Growth doesn't count as self-limited where a longer dose of the precursor, or of a co-reactant with Al or Zn, was found to raise the deposit steeply, to several layers. All four functionals put every checked deposition from a halide, a carbonyl or RuO4 too far uphill, by about half of its enthalpy's mean size, so a lack of growth, or etching, may be false even where they agree. This model missed our pass mark against published processes (70% of each outcome right, and temperatures within 50 K, better than guessing their median and 75% in order). So did an earlier version, whose cases guided its changes. It ran at its own doses, on flat faces, and is fitted to no case, but wasn't built blind to any. Growth counted, self-limited or not, at any temperature that the paper tried, unless one foreign solid stayed favoured. The figures are rev-vdW-DF2's. Its new cases are too few for a pass. Of 6 processes that grew the metal, it grew it in 3, but all of those are just old cases with one more dose. In 6 that grew an oxide or a nitride, it grew no metal, but nothing else either. For 7 precursors, its temperatures of decomposition were a mean 219 K from the published ones (42% of the absolute temperature; +162 K with its sign), or 120 K (23%; +40 K) if their carbon can become graphite, against 85 K for guessing their median. Many of the published ones are only upper bounds, and one is disputed. On the old cases, which are no test of the changes, it grew the metal in 19 of the 24 that did (RPBE in 4, and rev-vdW-DF2 in 2 if every adsorbate crowds every other), and wrongly in 3 of the 11 that didn't. It was off by 78 K (16%; +58 K) in 18 lowest reported temperatures of growth, against 47 K for guessing, and by 267 K (50%; +255 K) in 8 of decomposition, or 126 K (24%; +37 K) with graphite, against 86 K. Temperatures outside 50 to 650 °C count as those ends, and without graphite 9 of the 15 precursors didn't decompose below 650 °C. Most of the processes that grew the metal burn the ligands of Ru, Rh or Ir, and none confirms the model's growth from a chloride, or of a silicide or an aluminide. The model also missed our pass mark on published processes for Co, Cu, Ni, Pt, W and four nitrides, with no silicide or aluminide among them. They were listed beforehand, but the model was then changed after runs on closely related cycles, and a few weren't calculated. In rev-vdW-DF2 it grew the metal in 13 of 15 that did (7 if every adsorbate crowds every other, and 4 in RPBE), though two of those were only a Cu precursor's own decomposition. The count stayed at 13 until more of nitrogen's steps were added, which made it 14, but that came after these results had been seen, so the gain is no test. It grew the metal in just 2 of 12 more that had been set aside as poorer tests. It grew a conducting nitride in 2 of 10 that did, and only from 450 °C. Of 28 that gave an oxide, another nitride or nothing, it wrongly grew the conductor in 11 (4 with that crowding), and nothing in 14. With O₂ or O₃ as the only co-reactant, all 12 processes of Co, Cu, Ni and W really gave oxides, but it gave the metal in 7. It was off by a mean 122 K (23% of the absolute temperature; +89 K with its sign) in 11 lowest reported temperatures of growth, most of all on the nitrides, against 79 K for guessing their median. In 11 temperatures of decomposition, many only bounds and none on Cu or Ni, it was off by 264 K (51%; +264 K), or 135 K (26%; +84 K) with graphite, against 66 K. Those figures count as 650 °C the 2 that didn't grow below that, and the 7 that didn't decompose (1 with graphite)."], "members": [{"member": "Al(C2H5)3", "note": "The precursor's carbon has no sink in the model's main runs, so any that stays shuts the face, and limits the growth by assumption. A lack of deposition by the precursor alone, or a window's upper end, is therefore no sign that it's stable. In the other limit, if its carbon can also become graphite with no barrier, which may be too easy, the precursor alone still stops up to 650 °C in rev-vdW-DF2. Other residues, or fragments that don't reach bare C, can still shut the face, so that is no sign of stability either.", "rev-vdW-DF2": 0.0, "r²SCAN+rVV10": 0.0, "optB88-vdW": 0.0, "RPBE": 0.0}, {"member": "Al(CH3)2Cl and then H2", "note": "The precursor's carbon has no sink in the model's main runs, so any that stays shuts the face, and limits the growth by assumption. A lack of deposition by the precursor alone, or a window's upper end, is therefore no sign that it's stable. In the other limit, if its carbon can also become graphite with no barrier, which may be too easy, the precursor alone still stops up to 650 °C in rev-vdW-DF2. Other residues, or fragments that don't reach bare C, can still shut the face, so that is no sign of stability either. ScCl3 leaves as fast as its vapour pressure in the model allows at 325 °C in optB88-vdW. That rate is an upper bound, and the pressure can be several powers of ten off, so any etching, onset or end of growth there is unsure. Up to 400 °C the film is etched as ScCl3 in only some functionals (325 to 400 °C in optB88-vdW; 200 to 400 °C in RPBE), so that may be their error. At 200 °C that gas's vapour pressure is about 1e-9 Pa in rev-vdW-DF2, 1e-12 Pa in r²SCAN+rVV10, 1e-11 Pa in optB88-vdW and 1e4 Pa in RPBE. Near or below the simulated amounts of O*, DFT's layers rebuild the face or react, so their saturation is unsure, and a real face may go on reacting.", "rev-vdW-DF2": 0.0, "r²SCAN+rVV10": 0.0, "optB88-vdW": 0.0, "RPBE": 0.0}, {"member": "Al(CH3)3", "note": "The precursor's carbon has no sink in the model's main runs, so any that stays shuts the face, and limits the growth by assumption. A lack of deposition by the precursor alone, or a window's upper end, is therefore no sign that it's stable. In the other limit, if its carbon can also become graphite with no barrier, which may be too easy, the precursor alone still stops up to 650 °C in rev-vdW-DF2. Other residues, or fragments that don't reach bare C, can still shut the face, so that is no sign of stability either.", "rev-vdW-DF2": 0.0, "r²SCAN+rVV10": 0.0, "optB88-vdW": 0.0, "RPBE": 0.0}, {"member": "Al(CH3)3 and then H2", "note": "The precursor's carbon has no sink in the model's main runs, so any that stays shuts the face, and limits the growth by assumption. A lack of deposition by the precursor alone, or a window's upper end, is therefore no sign that it's stable. In the other limit, if its carbon can also become graphite with no barrier, which may be too easy, the precursor alone still stops up to 650 °C in rev-vdW-DF2. Other residues, or fragments that don't reach bare C, can still shut the face, so that is no sign of stability either. Near or below the simulated amounts of O*, DFT's layers rebuild the face or react, so their saturation is unsure, and a real face may go on reacting.", "rev-vdW-DF2": 0.0, "r²SCAN+rVV10": 0.0, "optB88-vdW": 0.0, "RPBE": 0.0}, {"member": "Al(CH3CH(CH2)CH3)3", "note": "The precursor's carbon has no sink in the model's main runs, so any that stays shuts the face, and limits the growth by assumption. A lack of deposition by the precursor alone, or a window's upper end, is therefore no sign that it's stable. In the other limit, if its carbon can also become graphite with no barrier, which may be too easy, the precursor alone still stops up to 650 °C in rev-vdW-DF2. Other residues, or fragments that don't reach bare C, can still shut the face, so that is no sign of stability either.", "rev-vdW-DF2": 0.0, "r²SCAN+rVV10": 0.0, "optB88-vdW": 0.0, "RPBE": 0.0}, {"member": "Al(N(CH3)2)3 and then H2", "note": "The precursor's carbon has no sink in the model's main runs, so any that stays shuts the face, and limits the growth by assumption. A lack of deposition by the precursor alone, or a window's upper end, is therefore no sign that it's stable. In the other limit, if its carbon can also become graphite with no barrier, which may be too easy, the precursor alone still stops up to 650 °C in rev-vdW-DF2. Other residues, or fragments that don't reach bare C, can still shut the face, so that is no sign of stability either. Near or below the simulated amounts of N* and O*, DFT's layers rebuild the face or react, so their saturation is unsure, and a real face may go on reacting.", "rev-vdW-DF2": 0.0, "r²SCAN+rVV10": 0.0, "optB88-vdW": 0.0, "RPBE": 0.0}, {"member": "AlCl3 and then H2", "note": "The precursor's carbon has no sink in the model's main runs, so any that stays shuts the face, and limits the growth by assumption. A lack of deposition by the precursor alone, or a window's upper end, is therefore no sign that it's stable. In the other limit, if its carbon can also become graphite with no barrier, which may be too easy, the precursor alone still stops up to 650 °C in rev-vdW-DF2. Other residues, or fragments that don't reach bare C, can still shut the face, so that is no sign of stability either. ScCl3 leaves as fast as its vapour pressure in the model allows at 275 to 325 °C in rev-vdW-DF2; 325 to 375 °C in optB88-vdW. That rate is an upper bound, and the pressure can be several powers of ten off, so any etching, onset or end of growth there is unsure. In rev-vdW-DF2 at 325 to 400 °C a dose converts or removes nearly all of the main solid in the one layer within reach, so with a deeper reach it might go on. Near or below the simulated amounts of Cl* and O*, DFT's layers rebuild the face or react, so their saturation is unsure, and a real face may go on reacting.", "rev-vdW-DF2": 0.0, "r²SCAN+rVV10": 0.0, "optB88-vdW": 0.0, "RPBE": 0.0}, {"member": "AlH(CH3)2", "note": "The precursor's carbon has no sink in the model's main runs, so any that stays shuts the face, and limits the growth by assumption. A lack of deposition by the precursor alone, or a window's upper end, is therefore no sign that it's stable. In the other limit, if its carbon can also become graphite with no barrier, which may be too easy, the precursor alone still stops up to 650 °C in rev-vdW-DF2. Other residues, or fragments that don't reach bare C, can still shut the face, so that is no sign of stability either.", "rev-vdW-DF2": 0.0, "r²SCAN+rVV10": 0.0, "optB88-vdW": 0.0, "RPBE": 0.0}, {"member": "AlH3(N(CH3)3)", "note": "The precursor's carbon has no sink in the model's main runs, so any that stays shuts the face, and limits the growth by assumption. A lack of deposition by the precursor alone, or a window's upper end, is therefore no sign that it's stable. In the other limit, if its carbon can also become graphite with no barrier, which may be too easy, the precursor alone still stops up to 650 °C in rev-vdW-DF2. Other residues, or fragments that don't reach bare C, can still shut the face, so that is no sign of stability either. Near or below the simulated amounts of N* and O*, DFT's layers rebuild the face or react, so their saturation is unsure, and a real face may go on reacting.", "rev-vdW-DF2": 0.0, "r²SCAN+rVV10": 0.0, "optB88-vdW": 0.0, "RPBE": 0.0}, {"member": "AlI3 and then H2", "note": "The precursor's carbon has no sink in the model's main runs, so any that stays shuts the face, and limits the growth by assumption. A lack of deposition by the precursor alone, or a window's upper end, is therefore no sign that it's stable. In the other limit, if its carbon can also become graphite with no barrier, which may be too easy, the precursor alone still stops up to 650 °C in rev-vdW-DF2. Other residues, or fragments that don't reach bare C, can still shut the face, so that is no sign of stability either. ScI3 leaves as fast as its vapour pressure in the model allows at 250 to 300 °C in rev-vdW-DF2; 300 to 375 °C in optB88-vdW. That rate is an upper bound, and the pressure can be several powers of ten off, so any etching, onset or end of growth there is unsure. In rev-vdW-DF2 at 325 to 400 °C a dose converts or removes nearly all of the main solid in the one layer within reach, so with a deeper reach it might go on. Near or below the simulated amounts of O*, DFT's layers rebuild the face or react, so their saturation is unsure, and a real face may go on reacting.", "rev-vdW-DF2": 0.0, "r²SCAN+rVV10": 0.0, "optB88-vdW": 0.0, "RPBE": 0.0}], "agreement": {"margin": 25.0, "all methods but RPBE": {"on_each_member's_sign": {"agree": 0, "disagree": 0, "too_close_to_tell": 10}, "on_each_pair's_order": {"agree": 0, "disagree": 0, "too_close_to_tell": 45}}, "all methods": {"on_each_member's_sign": {"agree": 0, "disagree": 0, "too_close_to_tell": 10}, "on_each_pair's_order": {"agree": 0, "disagree": 0, "too_close_to_tell": 45}}, "r²SCAN+rVV10 against rev-vdW-DF2": {"on_each_member's_sign": {"agree": 0, "disagree": 0, "too_close_to_tell": 10}, "on_each_pair's_order": {"agree": 0, "disagree": 0, "too_close_to_tell": 45}, "mean_difference": 0.0, "mean_absolute_difference_as_percent_of_the_mean_size": null, "mean_absolute_difference_in_changes_between_members_as_percent_of_their_mean_size": null}, "optB88-vdW against rev-vdW-DF2": {"on_each_member's_sign": {"agree": 0, "disagree": 0, "too_close_to_tell": 10}, "on_each_pair's_order": {"agree": 0, "disagree": 0, "too_close_to_tell": 45}, "mean_difference": 0.0, "mean_absolute_difference_as_percent_of_the_mean_size": null, "mean_absolute_difference_in_changes_between_members_as_percent_of_their_mean_size": null}, "RPBE against rev-vdW-DF2": {"on_each_member's_sign": {"agree": 0, "disagree": 0, "too_close_to_tell": 10}, "on_each_pair's_order": {"agree": 0, "disagree": 0, "too_close_to_tell": 45}, "mean_difference": 0.0, "mean_absolute_difference_as_percent_of_the_mean_size": null, "mean_absolute_difference_in_changes_between_members_as_percent_of_their_mean_size": null}}}]}